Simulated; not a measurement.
{"formula": "Y12Al7P", "space_group": "I4/mcm", "property": "orbital make-up of the electronic states", "method": {"name": "r²SCAN, with Löwdin's projections of the states", "program": "our DFT code", "known_error": "In our tests on 61 crystals, our DFT code and VASP agreed within 0.05 eV on a centre and 1 point on a share nine times in ten, but another choice of orbitals often changes a share by 10 to 60% of itself, and typically moves a centre by 0.1 eV, or by 0.3 for an early metal's d and 0.7 for a metal's p."}, "notes": ["Our DFT code projects the states on free atoms' orbitals, made orthogonal by Löwdin's method, and our own script averages over energy, so counts and shares are approximate.", "A shell's centre is the mean energy of the middle 80% of its filled states, over all its element's atoms, and its marks are the means around their 10% and 90% points. Its count includes its share of the bonds, so a formally empty shell has one too.", "Energies are from the Fermi level, and states are counted down to −17 eV. A shell may have gaps between its marks, so its centre is a mean and needn't be a level. Weight in a distant band can pull a mark far out, and the centre too.", "Densities of states are of both spins, and are converged to about 5%, except beside narrow peaks and in dips. Those at the Fermi level are averaged over about 0.1 eV, so beside a steep edge they take in its tail.", "The rest of the states lies in shells that aren't named, such as most elements' outer s, or in no orbital, as between the atoms. Most metals' empty p shells aren't projected on, so their neighbours' counts and shares take in part of that weight.", "The d shell of Y is wide enough to take in part of the neighbours' states, so its weight in the filled states and at the Fermi level can be too high."], "caution": "The crystal's structure or ground state is in some doubt; see the notes after the results.", "structure": {"cell": {"a": 11.628, "c": 15.321}, "sites": [["Y", "8g", 0, 0.5, 0.1467], ["Y", "8h", 0.1714, 0.6714, 0], ["Y", "32m", 0.0642, 0.1984, 0.1379], ["Al", "4c", 0, 0, 0], ["Al", "8h", 0.3793, 0.8793, 0], ["Al", "16l", 0.1785, 0.6785, 0.2033], ["P", "4a", 0, 0, 0.25]], "relaxed_in": "r²SCAN", "starting_structure": "a guess, made by putting other elements into another crystal's structure, and relaxing or resizing it with learned potentials"}, "values": {"filled_shells": {"Y 4d": {"electrons_per_atom": 2.0, "centre_eV": -1.57, "lower_mark_eV": -4.5, "upper_mark_eV": -0.3}, "Al 3p": {"electrons_per_atom": 2.5, "centre_eV": -1.46, "lower_mark_eV": -3.6, "upper_mark_eV": -0.5}, "P 3p": {"electrons_per_atom": 3.9, "centre_eV": -3.27, "lower_mark_eV": -4.2, "upper_mark_eV": -1.6}}, "states_at_the_fermi_level_per_eV_per_atom": 0.47, "mean_states_per_eV_per_atom_in_ranges_from_the_fermi_level": {"−1.5 to 0 eV": 0.87, "−0.3 to 0 eV": 0.49, "0 to 0.3 eV": 0.73, "0 to 1.5 eV": 0.79}, "shares_at_the_fermi_level_percent": {"Y 4d": 80, "Al 3p": 11, "P 3p": 1, "the rest": 8}, "states_at_the_fermi_level_per_eV_per_atom_of_its_element": {"Y 4d": 0.62, "Al 3p": 0.15, "P 3p": 0.1}}, "ground_state": {"method": "r²SCAN", "program": "our DFT code", "energy_above_hull_meV_per_atom": 3, "magnetic_order": "ferromagnetic", "kind_of_order_is_decided_in_this_method": false}, "notes_on_the_results": {"notes": ["Within 1.5 eV of the Fermi level the density of states, per eV and atom and averaged over about 0.1 eV, is highest (1.24) at −0.60 eV. It stays above half of that from −1.68 to −0.23 eV, which reaches beyond those 1.5 eV. Within 1.5 eV of the Fermi level it is lowest (0.44) at −0.05 eV.", "The remaining notes are on the crystal's structure and ground state.", "The magnetic order is undecided, since the lowest states are too close to rank with confidence. DFT often gives a metal weak moments that the real one lacks, so this one's may not be real."]}, "run_times": {"this_property": ["Our DFT code, r²SCAN single point with density of states (40 atoms, 5×5×5 k-mesh, 8×8×8 k-mesh for the density of states, spin-polarised): 12 min on 16 vCPUs (Intel Xeon)."]}}